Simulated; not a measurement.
{"film": "ZrSi2", "about": "The clean faces of a conductor for atomic layer deposition.", "method": "Plane-wave PAW DFT, with no Hubbard U or spin–orbit coupling. rev-vdW-DF2 made the structures, and the other functionals are single points on those. Each energy had a search for lower electronic states, and is extrapolated to no smearing. optB88-vdW is close kin to rev-vdW-DF2, so their agreement shows little, and RPBE has no dispersion, which leaves layered and molecular crystals strained or unbound. Each slab is at least 12 Å thick, with the same ending on both sides and its middle held, and was shaken and relaxed in the face's smallest cell, so no larger reconstruction was searched. optB88-vdW and RPBE have spin on a slab only where rev-vdW-DF2 found a moment. Only up to nine faces with the smallest cells were tried, and none whose two sides can't be alike. Surface energies are at the middle of the range of chemical potentials, whose limits are where the film lies beside its neighbours among the solids that were calculated, by each functional's static energies. The indices are those of a cell with sides of 3.698, 14.789 and 3.674 Å.", "lab_check": "These surface energies and work functions haven't been checked against measurements.", "crystal_in_rev-vdW-DF2": {"space_group": "Cmcm (63)", "cell_of_the_indices": {"a_Å": 3.698, "b_Å": 14.789, "c_Å": 3.674, "alpha": 90.0, "beta": 90.0, "gamma": 90.0}}, "Si-poor_and_rich_neighbours": {"rev-vdW-DF2": ["ZrSi", "Si"], "r²SCAN+rVV10": ["ZrSi", "Si"], "optB88-vdW": ["ZrSi", "Si"], "RPBE": ["ZrSi", "Si"]}, "faces": [{"face": "(021), ending 3", "outer_planes_as_cut_with_their_depths_in_Å": "Si 0.0; Si 0.4; Zr 1.0; Zr 1.3", "cell_in_Å²": 30.5, "surface_energy_in_J/m²": {"rev-vdW-DF2": 1.62, "r²SCAN+rVV10": 1.68, "optB88-vdW": 1.5, "RPBE": 1.25}, "work_function_in_eV": {"rev-vdW-DF2": 4.91, "r²SCAN+rVV10": 4.88, "optB88-vdW": 4.93, "RPBE": 4.65}, "largest_move_in_rev-vdW-DF2_in_Å": 0.3}, {"face": "(001)", "outer_planes_as_cut_with_their_depths_in_Å": "ZrSi2 0.0; ZrSi2 1.8; ZrSi2 3.7; ZrSi2 5.5", "cell_in_Å²": 27.3, "surface_energy_in_J/m²": {"rev-vdW-DF2": 1.66, "r²SCAN+rVV10": 1.75, "optB88-vdW": 1.55, "RPBE": 1.3}, "work_function_in_eV": {"rev-vdW-DF2": 4.49, "r²SCAN+rVV10": 4.41, "optB88-vdW": 4.5, "RPBE": 4.19}, "largest_move_in_rev-vdW-DF2_in_Å": 0.27}, {"face": "(011), ending 5", "outer_planes_as_cut_with_their_depths_in_Å": "Si2 0.0; Zr 0.5; Si 0.7; Si 1.1", "cell_in_Å²": 56.3, "surface_energy_in_J/m²": {"rev-vdW-DF2": 1.73, "r²SCAN+rVV10": 1.8, "optB88-vdW": 1.63, "RPBE": 1.36}, "rev-vdW-DF2_at_the_Si-poor_and_rich_limits": [1.75, 1.72], "work_function_in_eV": {"rev-vdW-DF2": 4.59, "r²SCAN+rVV10": 4.53, "optB88-vdW": 4.61, "RPBE": 4.31}, "largest_move_in_rev-vdW-DF2_in_Å": 1.41, "doubt": "Its atoms moved far, so it's no longer the ending that was cut."}, {"face": "(130), ending 4", "outer_planes_as_cut_with_their_depths_in_Å": "Si 0.0; Zr 0.2; Si 0.3; Si 1.2", "cell_in_Å²": 34.0, "surface_energy_in_J/m²": {"rev-vdW-DF2": 1.74, "r²SCAN+rVV10": 1.78, "optB88-vdW": 1.62, "RPBE": 1.35}, "work_function_in_eV": {"rev-vdW-DF2": 4.4, "r²SCAN+rVV10": 4.28, "optB88-vdW": 4.42, "RPBE": 4.06}, "largest_move_in_rev-vdW-DF2_in_Å": 0.25}, {"face": "(131), ending 2", "outer_planes_as_cut_with_their_depths_in_Å": "Si 0.0; Zr 0.1; Si2 0.2; ZrSi 0.4", "cell_in_Å²": 43.6, "surface_energy_in_J/m²": {"rev-vdW-DF2": 1.75, "r²SCAN+rVV10": 1.83, "optB88-vdW": 1.63, "RPBE": 1.36}, "work_function_in_eV": {"rev-vdW-DF2": 4.45, "r²SCAN+rVV10": 4.35, "optB88-vdW": 4.45, "RPBE": 4.14}, "largest_move_in_rev-vdW-DF2_in_Å": 0.23}, {"face": "(130), ending 3", "outer_planes_as_cut_with_their_depths_in_Å": "Si 0.0; Si 1.5; ZrSi 1.7; Si 2.7", "cell_in_Å²": 34.0, "surface_energy_in_J/m²": {"rev-vdW-DF2": 1.76, "r²SCAN+rVV10": 1.82, "optB88-vdW": 1.67, "RPBE": 1.38}, "rev-vdW-DF2_at_the_Si-poor_and_rich_limits": [1.79, 1.74], "work_function_in_eV": {"rev-vdW-DF2": 4.45, "r²SCAN+rVV10": 4.36, "optB88-vdW": 4.47, "RPBE": 4.19}, "largest_move_in_rev-vdW-DF2_in_Å": 2.23, "doubt": "Its atoms moved far, so it's no longer the ending that was cut."}, {"face": "(111), ending 2", "outer_planes_as_cut_with_their_depths_in_Å": "Si2 0.0; Si 0.8; Zr 0.9; Zr 1.7", "cell_in_Å²": 39.1, "surface_energy_in_J/m²": {"rev-vdW-DF2": 1.77, "r²SCAN+rVV10": 1.87, "optB88-vdW": 1.67, "RPBE": 1.39}, "rev-vdW-DF2_at_the_Si-poor_and_rich_limits": [1.79, 1.75], "work_function_in_eV": {"rev-vdW-DF2": 4.64, "r²SCAN+rVV10": 4.56, "optB88-vdW": 4.65, "RPBE": 4.36}, "largest_move_in_rev-vdW-DF2_in_Å": 0.44}, {"face": "(011), ending 2", "outer_planes_as_cut_with_their_depths_in_Å": "Si 0.0; Si 0.4; Zr 0.6; Si2 1.1", "cell_in_Å²": 56.3, "surface_energy_in_J/m²": {"rev-vdW-DF2": 1.79, "r²SCAN+rVV10": 1.88, "optB88-vdW": 1.69, "RPBE": 1.42}, "rev-vdW-DF2_at_the_Si-poor_and_rich_limits": [1.81, 1.78], "work_function_in_eV": {"rev-vdW-DF2": 4.5, "r²SCAN+rVV10": 4.42, "optB88-vdW": 4.51, "RPBE": 4.23}, "largest_move_in_rev-vdW-DF2_in_Å": 1.64, "doubt": "Its atoms moved far, so it's no longer the ending that was cut."}, {"face": "(110), ending 2", "outer_planes_as_cut_with_their_depths_in_Å": "Si 0.0; Si 0.4; Si 1.1; Zr 1.6", "cell_in_Å²": 28.0, "surface_energy_in_J/m²": {"rev-vdW-DF2": 1.81, "r²SCAN+rVV10": 1.93, "optB88-vdW": 1.7, "RPBE": 1.45}, "rev-vdW-DF2_at_the_Si-poor_and_rich_limits": [1.84, 1.78], "work_function_in_eV": {"rev-vdW-DF2": 5.06, "r²SCAN+rVV10": 5.04, "optB88-vdW": 5.09, "RPBE": 4.83}, "largest_move_in_rev-vdW-DF2_in_Å": 0.26}, {"face": "(021), ending 2", "outer_planes_as_cut_with_their_depths_in_Å": "Si 0.0; Si 0.9; Si 1.3; Zr 2.0", "cell_in_Å²": 30.5, "surface_energy_in_J/m²": {"rev-vdW-DF2": 1.82, "r²SCAN+rVV10": 1.92, "optB88-vdW": 1.73, "RPBE": 1.45}, "rev-vdW-DF2_at_the_Si-poor_and_rich_limits": [1.84, 1.79], "work_function_in_eV": {"rev-vdW-DF2": 4.65, "r²SCAN+rVV10": 4.6, "optB88-vdW": 4.67, "RPBE": 4.42}, "largest_move_in_rev-vdW-DF2_in_Å": 1.6, "doubt": "Its atoms moved far, so it's no longer the ending that was cut."}, {"face": "(111), ending 5", "outer_planes_as_cut_with_their_depths_in_Å": "Zr 0.0; Si 0.1; Si2 0.9; Si 1.7", "cell_in_Å²": 39.1, "surface_energy_in_J/m²": {"rev-vdW-DF2": 1.87, "r²SCAN+rVV10": 1.95, "optB88-vdW": 1.74, "RPBE": 1.47}, "work_function_in_eV": {"rev-vdW-DF2": 4.17, "r²SCAN+rVV10": 4.03, "optB88-vdW": 4.18, "RPBE": 3.84}, "largest_move_in_rev-vdW-DF2_in_Å": 0.3}, {"face": "(010), ending 5", "outer_planes_as_cut_with_their_depths_in_Å": "Si 0.0; Zr 0.8; Si2 2.9; Zr 5.0", "cell_in_Å²": 13.6, "surface_energy_in_J/m²": {"rev-vdW-DF2": 1.89, "r²SCAN+rVV10": 2.04, "optB88-vdW": 1.78, "RPBE": 1.58}, "work_function_in_eV": {"rev-vdW-DF2": 4.41, "r²SCAN+rVV10": 4.29, "optB88-vdW": 4.42, "RPBE": 4.08}, "largest_move_in_rev-vdW-DF2_in_Å": 0.22}, {"face": "(111), ending 3", "outer_planes_as_cut_with_their_depths_in_Å": "Si 0.0; Zr 0.1; Zr 0.9; Si 1.0", "cell_in_Å²": 39.1, "surface_energy_in_J/m²": {"rev-vdW-DF2": 1.89, "r²SCAN+rVV10": 1.95, "optB88-vdW": 1.75, "RPBE": 1.49}, "rev-vdW-DF2_at_the_Si-poor_and_rich_limits": [1.87, 1.91], "work_function_in_eV": {"rev-vdW-DF2": 4.13, "r²SCAN+rVV10": 3.98, "optB88-vdW": 4.14, "RPBE": 3.77}, "largest_move_in_rev-vdW-DF2_in_Å": 0.23}, {"face": "(110), ending 1", "outer_planes_as_cut_with_their_depths_in_Å": "Si 0.0; Si 0.7; Si 1.1; Si 1.8", "cell_in_Å²": 28.0, "surface_energy_in_J/m²": {"rev-vdW-DF2": 1.91, "r²SCAN+rVV10": 2.03, "optB88-vdW": 1.81, "RPBE": 1.55}, "rev-vdW-DF2_at_the_Si-poor_and_rich_limits": [1.97, 1.85], "work_function_in_eV": {"rev-vdW-DF2": 4.99, "r²SCAN+rVV10": 4.99, "optB88-vdW": 5.02, "RPBE": 4.76}, "largest_move_in_rev-vdW-DF2_in_Å": 0.93}, {"face": "(011), ending 4", "outer_planes_as_cut_with_their_depths_in_Å": "Zr 0.0; Si2 0.5; Zr 1.0; Si 1.2", "cell_in_Å²": 56.3, "surface_energy_in_J/m²": {"rev-vdW-DF2": 1.96, "r²SCAN+rVV10": 2.03, "optB88-vdW": 1.82, "RPBE": 1.58}, "rev-vdW-DF2_at_the_Si-poor_and_rich_limits": [1.94, 1.97], "work_function_in_eV": {"rev-vdW-DF2": 4.03, "r²SCAN+rVV10": 3.85, "optB88-vdW": 4.03, "RPBE": 3.66}, "largest_move_in_rev-vdW-DF2_in_Å": 0.25}, {"face": "(011), ending 1", "outer_planes_as_cut_with_their_depths_in_Å": "Zr 0.0; Si 0.2; Si 0.6; Zr 0.8", "cell_in_Å²": 56.3, "surface_energy_in_J/m²": {"rev-vdW-DF2": 1.98, "r²SCAN+rVV10": 2.06, "optB88-vdW": 1.84, "RPBE": 1.6}, "rev-vdW-DF2_at_the_Si-poor_and_rich_limits": [1.96, 1.99], "work_function_in_eV": {"rev-vdW-DF2": 3.94, "r²SCAN+rVV10": 3.74, "optB88-vdW": 3.95, "RPBE": 3.57}, "largest_move_in_rev-vdW-DF2_in_Å": 0.34}, {"face": "(110), ending 6", "outer_planes_as_cut_with_their_depths_in_Å": "Zr 0.0; Si 0.5; Si 1.2; Si 1.6", "cell_in_Å²": 28.0, "surface_energy_in_J/m²": {"rev-vdW-DF2": 2.01, "r²SCAN+rVV10": 2.09, "optB88-vdW": 1.89, "RPBE": 1.63}, "work_function_in_eV": {"rev-vdW-DF2": 3.47, "r²SCAN+rVV10": 3.21, "optB88-vdW": 3.48, "RPBE": 3.06}, "largest_move_in_rev-vdW-DF2_in_Å": 0.23}, {"face": "(130), ending 1", "outer_planes_as_cut_with_their_depths_in_Å": "Zr 0.0; Si 0.1; Si 1.0; Zr 1.1", "cell_in_Å²": 34.0, "surface_energy_in_J/m²": {"rev-vdW-DF2": 2.03, "r²SCAN+rVV10": 2.07, "optB88-vdW": 1.88, "RPBE": 1.62}, "rev-vdW-DF2_at_the_Si-poor_and_rich_limits": [2.0, 2.05], "work_function_in_eV": {"rev-vdW-DF2": 3.59, "r²SCAN+rVV10": 3.3, "optB88-vdW": 3.59, "RPBE": 3.17}, "largest_move_in_rev-vdW-DF2_in_Å": 0.19}, {"face": "(010), ending 4", "outer_planes_as_cut_with_their_depths_in_Å": "Si 0.0; Si 1.6; Zr 2.3; Si2 4.5", "cell_in_Å²": 13.6, "surface_energy_in_J/m²": {"rev-vdW-DF2": 2.05, "r²SCAN+rVV10": 2.24, "optB88-vdW": 1.92, "RPBE": 1.73}, "rev-vdW-DF2_at_the_Si-poor_and_rich_limits": [2.12, 1.99], "work_function_in_eV": {"rev-vdW-DF2": 5.27, "r²SCAN+rVV10": 5.28, "optB88-vdW": 5.31, "RPBE": 5.05}, "largest_move_in_rev-vdW-DF2_in_Å": 0.16}, {"face": "(021), ending 4", "outer_planes_as_cut_with_their_depths_in_Å": "Si 0.0; Zr 0.7; Zr 0.9; Si 1.6", "cell_in_Å²": 30.5, "surface_energy_in_J/m²": {"rev-vdW-DF2": 2.05, "r²SCAN+rVV10": 2.1, "optB88-vdW": 1.91, "RPBE": 1.65}, "rev-vdW-DF2_at_the_Si-poor_and_rich_limits": [2.02, 2.08], "work_function_in_eV": {"rev-vdW-DF2": 4.11, "r²SCAN+rVV10": 3.93, "optB88-vdW": 4.11, "RPBE": 3.71}, "largest_move_in_rev-vdW-DF2_in_Å": 0.31}, {"face": "(100)", "outer_planes_as_cut_with_their_depths_in_Å": "Zr2Si4 0.0; Zr2Si4 1.8; Zr2Si4 3.7; Zr2Si4 5.5", "cell_in_Å²": 54.3, "surface_energy_in_J/m²": {"rev-vdW-DF2": 2.08, "r²SCAN+rVV10": 2.16, "optB88-vdW": 1.97, "RPBE": 1.7}, "work_function_in_eV": {"rev-vdW-DF2": 4.56, "r²SCAN+rVV10": 4.47, "optB88-vdW": 4.57, "RPBE": 4.25}, "largest_move_in_rev-vdW-DF2_in_Å": 0.18, "largest_moment_in_rev-vdW-DF2_in_μB": 0.31, "magnetic_in": ["rev-vdW-DF2", "r²SCAN+rVV10", "optB88-vdW", "RPBE"]}, {"face": "(011), ending 3", "outer_planes_as_cut_with_their_depths_in_Å": "Si 0.0; Zr 0.2; Si2 0.7; Zr 1.2", "cell_in_Å²": 56.3, "surface_energy_in_J/m²": {"rev-vdW-DF2": 2.08, "r²SCAN+rVV10": 2.18, "optB88-vdW": 1.96, "RPBE": 1.7}, "work_function_in_eV": {"rev-vdW-DF2": 3.99, "r²SCAN+rVV10": 3.81, "optB88-vdW": 4.0, "RPBE": 3.64}, "largest_move_in_rev-vdW-DF2_in_Å": 1.55, "doubt": "Its atoms moved far, so it's no longer the ending that was cut."}, {"face": "(021), ending 1", "outer_planes_as_cut_with_their_depths_in_Å": "Si 0.0; Si 0.4; Si 1.3; Si 1.6", "cell_in_Å²": 30.5, "surface_energy_in_J/m²": {"rev-vdW-DF2": 2.09, "r²SCAN+rVV10": 2.26, "optB88-vdW": 2.02, "RPBE": 1.73}, "rev-vdW-DF2_at_the_Si-poor_and_rich_limits": [2.15, 2.04], "work_function_in_eV": {"rev-vdW-DF2": 4.92, "r²SCAN+rVV10": 4.9, "optB88-vdW": 4.94, "RPBE": 4.69}, "largest_move_in_rev-vdW-DF2_in_Å": 1.21, "doubt": "Its atoms moved far, so it's no longer the ending that was cut."}, {"face": "(111), ending 1", "outer_planes_as_cut_with_their_depths_in_Å": "Si 0.0; Si2 0.8; Si 1.6; Zr 1.7", "cell_in_Å²": 39.1, "surface_energy_in_J/m²": {"rev-vdW-DF2": 2.1, "r²SCAN+rVV10": 2.27, "optB88-vdW": 2.01, "RPBE": 1.75}, "rev-vdW-DF2_at_the_Si-poor_and_rich_limits": [2.14, 2.06], "work_function_in_eV": {"rev-vdW-DF2": 4.92, "r²SCAN+rVV10": 4.9, "optB88-vdW": 4.94, "RPBE": 4.69}, "largest_move_in_rev-vdW-DF2_in_Å": 0.45}, {"face": "(010), ending 2", "outer_planes_as_cut_with_their_depths_in_Å": "Si2 0.0; Zr 2.1; Si 2.9; Si 4.5", "cell_in_Å²": 13.6, "surface_energy_in_J/m²": {"rev-vdW-DF2": 2.11, "r²SCAN+rVV10": 2.3, "optB88-vdW": 2.07, "RPBE": 1.77}, "rev-vdW-DF2_at_the_Si-poor_and_rich_limits": [2.17, 2.05], "work_function_in_eV": {"rev-vdW-DF2": 5.4, "r²SCAN+rVV10": 5.41, "optB88-vdW": 5.41, "RPBE": 5.16}, "largest_move_in_rev-vdW-DF2_in_Å": 0.07}, {"face": "(131), ending 3", "outer_planes_as_cut_with_their_depths_in_Å": "Si2 0.0; ZrSi 0.2; Si 2.1; Zr 2.2", "cell_in_Å²": 43.6, "surface_energy_in_J/m²": {"rev-vdW-DF2": 2.2, "r²SCAN+rVV10": 2.31, "optB88-vdW": 2.08, "RPBE": 1.81}, "rev-vdW-DF2_at_the_Si-poor_and_rich_limits": [2.22, 2.18], "work_function_in_eV": {"rev-vdW-DF2": 4.34, "r²SCAN+rVV10": 4.23, "optB88-vdW": 4.36, "RPBE": 4.04}, "largest_move_in_rev-vdW-DF2_in_Å": 0.4}, {"face": "(110), ending 4", "outer_planes_as_cut_with_their_depths_in_Å": "Si 0.0; Zr 0.5; Zr 1.3; Si 1.8", "cell_in_Å²": 28.0, "surface_energy_in_J/m²": {"rev-vdW-DF2": 2.31, "r²SCAN+rVV10": 2.35, "optB88-vdW": 2.18, "RPBE": 1.91}, "rev-vdW-DF2_at_the_Si-poor_and_rich_limits": [2.28, 2.34], "work_function_in_eV": {"rev-vdW-DF2": 4.38, "r²SCAN+rVV10": 4.31, "optB88-vdW": 4.39, "RPBE": 4.05}, "largest_move_in_rev-vdW-DF2_in_Å": 0.12, "magnetic_in": ["r²SCAN+rVV10"]}, {"face": "(010), ending 3", "outer_planes_as_cut_with_their_depths_in_Å": "Zr 0.0; Si 0.8; Si 2.3; Zr 3.1", "cell_in_Å²": 13.6, "surface_energy_in_J/m²": {"rev-vdW-DF2": 2.35, "r²SCAN+rVV10": 2.4, "optB88-vdW": 2.2, "RPBE": 1.96}, "rev-vdW-DF2_at_the_Si-poor_and_rich_limits": [2.28, 2.41], "work_function_in_eV": {"rev-vdW-DF2": 3.67, "r²SCAN+rVV10": 3.39, "optB88-vdW": 3.66, "RPBE": 3.17}, "largest_move_in_rev-vdW-DF2_in_Å": 0.23, "magnetic_in": ["r²SCAN+rVV10"]}, {"face": "(110), ending 3", "outer_planes_as_cut_with_their_depths_in_Å": "Si 0.0; Si 0.7; Zr 1.2; Zr 2.0", "cell_in_Å²": 28.0, "surface_energy_in_J/m²": {"rev-vdW-DF2": 2.39, "r²SCAN+rVV10": 2.55, "optB88-vdW": 2.25, "RPBE": 2.05}, "work_function_in_eV": {"rev-vdW-DF2": 4.98, "r²SCAN+rVV10": 4.87, "optB88-vdW": 5.0, "RPBE": 4.72}, "largest_move_in_rev-vdW-DF2_in_Å": 0.27, "magnetic_in": ["r²SCAN+rVV10"]}, {"face": "(021), ending 6", "outer_planes_as_cut_with_their_depths_in_Å": "Zr 0.0; Si 0.7; Si 1.0; Si 2.0", "cell_in_Å²": 30.5, "surface_energy_in_J/m²": {"rev-vdW-DF2": 2.39, "r²SCAN+rVV10": 2.55, "optB88-vdW": 2.27, "RPBE": 2.02}, "work_function_in_eV": {"rev-vdW-DF2": 3.64, "r²SCAN+rVV10": 3.4, "optB88-vdW": 3.65, "RPBE": 3.25}, "largest_move_in_rev-vdW-DF2_in_Å": 0.22}, {"face": "(131), ending 1", "outer_planes_as_cut_with_their_depths_in_Å": "Zr 0.0; Si 0.1; Si 1.9; Zr 2.0", "cell_in_Å²": 43.6, "surface_energy_in_J/m²": {"rev-vdW-DF2": 2.39, "r²SCAN+rVV10": 2.47, "optB88-vdW": 2.23, "RPBE": 1.97}, "rev-vdW-DF2_at_the_Si-poor_and_rich_limits": [2.37, 2.41], "work_function_in_eV": {"rev-vdW-DF2": 3.6, "r²SCAN+rVV10": 3.39, "optB88-vdW": 3.61, "RPBE": 3.23}, "largest_move_in_rev-vdW-DF2_in_Å": 0.28}, {"face": "(111), ending 4", "outer_planes_as_cut_with_their_depths_in_Å": "Zr 0.0; Zr 0.7; Si 0.9; Si2 1.7", "cell_in_Å²": 39.1, "surface_energy_in_J/m²": {"rev-vdW-DF2": 2.5, "r²SCAN+rVV10": 2.59, "optB88-vdW": 2.33, "RPBE": 2.09}, "rev-vdW-DF2_at_the_Si-poor_and_rich_limits": [2.45, 2.54], "work_function_in_eV": {"rev-vdW-DF2": 3.24, "r²SCAN+rVV10": 2.95, "optB88-vdW": 3.25, "RPBE": 2.71}, "largest_move_in_rev-vdW-DF2_in_Å": 0.29, "magnetic_in": ["r²SCAN+rVV10"]}, {"face": "(130), ending 2", "outer_planes_as_cut_with_their_depths_in_Å": "Si 0.0; Zr 0.1; Si 0.3; Si 1.7", "cell_in_Å²": 34.0, "surface_energy_in_J/m²": {"rev-vdW-DF2": 2.57, "r²SCAN+rVV10": 2.71, "optB88-vdW": 2.47, "RPBE": 2.17}, "work_function_in_eV": {"rev-vdW-DF2": 3.86, "r²SCAN+rVV10": 3.78, "optB88-vdW": 3.87, "RPBE": 3.49}, "largest_move_in_rev-vdW-DF2_in_Å": 0.97, "magnetic_in": ["r²SCAN+rVV10"]}, {"face": "(021), ending 5", "outer_planes_as_cut_with_their_depths_in_Å": "Zr 0.0; Zr 0.3; Si 0.9; Si 1.3", "cell_in_Å²": 30.5, "surface_energy_in_J/m²": {"rev-vdW-DF2": 2.67, "r²SCAN+rVV10": 2.75, "optB88-vdW": 2.5, "RPBE": 2.27}, "rev-vdW-DF2_at_the_Si-poor_and_rich_limits": [2.61, 2.73], "work_function_in_eV": {"rev-vdW-DF2": 3.32, "r²SCAN+rVV10": 3.15, "optB88-vdW": 3.32, "RPBE": 2.75}, "largest_move_in_rev-vdW-DF2_in_Å": 0.41, "magnetic_in": ["r²SCAN+rVV10"]}, {"face": "(110), ending 5", "outer_planes_as_cut_with_their_depths_in_Å": "Zr 0.0; Zr 0.8; Si 1.3; Si 2.0", "cell_in_Å²": 28.0, "surface_energy_in_J/m²": {"rev-vdW-DF2": 2.88, "r²SCAN+rVV10": 2.98, "optB88-vdW": 2.72, "RPBE": 2.47}, "rev-vdW-DF2_at_the_Si-poor_and_rich_limits": [2.82, 2.94], "work_function_in_eV": {"rev-vdW-DF2": 3.62, "r²SCAN+rVV10": 3.51, "optB88-vdW": 3.63, "RPBE": 3.22}, "largest_move_in_rev-vdW-DF2_in_Å": 0.12, "magnetic_in": ["r²SCAN+rVV10"]}, {"face": "(010), ending 1", "outer_planes_as_cut_with_their_depths_in_Å": "Zr 0.0; Si2 2.1; Zr 4.3; Si 5.0", "cell_in_Å²": 13.6, "surface_energy_in_J/m²": {"rev-vdW-DF2": 3.63, "r²SCAN+rVV10": 3.79, "optB88-vdW": 3.46, "RPBE": 3.17}, "rev-vdW-DF2_at_the_Si-poor_and_rich_limits": [3.57, 3.7], "work_function_in_eV": {"rev-vdW-DF2": 3.81, "r²SCAN+rVV10": 3.73, "optB88-vdW": 3.81, "RPBE": 3.47}, "largest_move_in_rev-vdW-DF2_in_Å": 0.09}], "lowest": {"rev-vdW-DF2": "(021), ending 3", "r²SCAN+rVV10": "(021), ending 3", "optB88-vdW": "(021), ending 3", "RPBE": "(021), ending 3"}, "lowest_slab_in_rev-vdW-DF2": {"cell": {"a_Å": 3.698, "b_Å": 8.462, "c_Å": 26.0, "alpha": 90.0, "beta": 90.0, "gamma": 102.62}, "fractional_positions": "Si 0.5102 0.0206 0.2307; Si 0.2800 0.5602 0.2463; Zr 0.1185 0.2371 0.2727; Zr 0.9053 0.8107 0.2797; Si 0.7376 0.4754 0.3045; Si 0.5231 0.0464 0.3205; Si 0.3889 0.7781 0.3557; Si 0.1853 0.3709 0.3714; Zr 0.0198 0.0396 0.3973; Zr 0.8016 0.6033 0.4084; Si 0.6359 0.2719 0.4340; Si 0.4288 0.8577 0.4475; Si 0.2940 0.5880 0.4839; Si 0.0869 0.1738 0.4974; Zr 0.9213 0.8424 0.5230; Zr 0.7031 0.4061 0.5342; Si 0.5374 0.0748 0.5600; Si 0.3339 0.6676 0.5758; Si 0.1997 0.3993 0.6109; Si 0.9853 0.9703 0.6269; Zr 0.8176 0.6350 0.6517; Zr 0.6044 0.2086 0.6587; Si 0.4428 0.8855 0.6852; Si 0.2126 0.4250 0.7007"}, "run_times": ["rev-vdW-DF2 relaxation of a slab, 36 runs (12 to 48 atoms): 19 to 187 s each on 16 vCPUs (AMD EPYC, Intel Xeon).", "rev-vdW-DF2 single point, with a search for lower electronic states, 36 runs (12 to 48 atoms): 33 to 645 s each on 16 vCPUs (AMD EPYC, Intel Xeon).", "r²SCAN+rVV10 single point, with a search for lower electronic states, 36 runs (12 to 48 atoms): 68 to 1,058 s each on 16 vCPUs (AMD EPYC, Intel Xeon).", "optB88-vdW single point, with a search for lower electronic states, 36 runs (12 to 48 atoms): 7 to 208 s each on 16 vCPUs (AMD EPYC, Intel Xeon).", "RPBE single point, with a search for lower electronic states, 36 runs (12 to 48 atoms): 8 to 531 s each on 16 vCPUs (AMD EPYC, Intel Xeon)."]}